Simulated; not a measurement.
{"material": "C2/m Nb₆C₅(11-1) on P3₁21 Te(10-10)", "family": "metals on semiconductors and insulators", "design": {"substrate": "Te", "film": "Nb6C5", "fit": 1}, "method": "One abrupt interface between two stoichiometric slabs in vacuum, at 0 K, with the film strained to the substrate. Indices are on the axes of each space group's standard setting. Each crystal was relaxed beforehand in r²SCAN+rVV10 in VASP. The learned potential PET-MAD ranked its faces and endings, and with D3 chose the arrangement, and but for magnetic metals and some other magnets set the film's thinning and inner displacements and each slab's far face, which DFT holds as they are. r²SCAN+rVV10 in our DFT code (PAW, 480 eV, dipole correction) relaxed up to 6 Å on each side of the interface, and the same atoms of each slab alone, for up to three pairs of endings. The values are those of the pair with the highest work of separation less the cost of its two cuts, which is the potential's less what the bare slabs gain in DFT. Band edges are those of the unstrained bulk crystals in HSE06, plus any spin–orbit shift from r²SCAN in VASP, lined up by the atoms' potentials in each slab's middle, and followed to the interface along any field there.", "check_against_measurements": {"summary": "The barriers were compared with published measurements on 249 pairs, whatever face was measured and with a pair's two barriers related by its measured gap, and were 0.45 eV off for electrons and 0.53 for holes (root mean square), with the largest misses on wide gaps. Their differences between two substrates under one metal beat predicting none, though for electrons only narrowly without the gaps of over 5 eV, but those between two metals on one substrate didn't: they were 0.44 eV off against 0.38, though 70% of those measured at 0.2 eV or more had the right sign. The works were compared with those of 62 pairs, mostly from liquid drops on ceramics or glass and then raised by 28% (the median by which the solid metals' calculated surface energies exceed their liquids' measured surface tensions), and were 0.76 J/m² too high on average, most of all on nitrides, SiC and diamond, and their differences were worse than predicting none (1.04 against 0.54 J/m²). The dipole is unchecked. Where two metals' barriers were calculated to differ by 0.65 eV or more, the measured difference was typically a third of that, so a ranking of metals is the calculation's, and may not hold in real contacts. The 25 electron barriers that were calculated at 0.6 eV or less, with 1.5 eV or more for holes, were 0.5 eV too low on average. About a fifth of the library was added after this comparison: most of its magnets, ordered alloys and semimetals, every crystal of over 24 atoms, and those with Pr, Nd or a noble gas. Eleven electron barriers with those metals, seven of them Cr's, were then 0.77 eV off, or 0.43 without Cr on BN, which was 2.2 eV too low. Three more were stopped unfinished.", "properties": {"electron barrier": {"bar": "missed, with an error in a change of substrate of 0.63 eV, against a bar of 0.40 and 1.31 for predicting no change", "least_change_taken_as_resolved": "0.65 eV"}, "hole barrier": {"bar": "missed, with an error in a change of substrate of 0.80 eV, against a bar of 0.40 and 1.71 for predicting no change", "least_change_taken_as_resolved": "0.8 eV"}}, "failed": {"a barrier's change between two metals on one substrate": "an error of 0.44 eV, against a bar of 0.40 and 0.38 for predicting no change", "work of separation": "an error in a change of 1.04 J/m², against a bar of 0.45 and 0.54 for predicting no change"}}, "known_limit": "Against measurements of liquid metals on crystals with a gap, this method's works of separation did worse than predicting no change. They are those of ideal, clean faces, and can be many times the measured ones, above all on diamond, SiC and nitrides.", "warnings": ["Nothing tests whether the two crystals would react, or whether this interface could be grown. Other faces, endings or oxygen contents can give very different values."], "caution": "Some of these results are doubtful; see the notes after them.", "substrate": {"formula": "Te", "space_group": "P3_121", "lattice_lengths_A": [4.467, 4.467, 5.95], "face": "(10-10)", "cells_in_the_ending": 1, "outer_planes_before_relaxing": "Te, Te at 1.0 Å, Te at 2.1 Å", "hse06_gap_eV": 0.41, "r2scan_rvv10_gap_without_spin_orbit_coupling_eV": 0.34, "spin_orbit_coupling_included": true, "bare_ionisation_energy_eV": 4.7, "bare_electron_affinity_eV": 4.29}, "film": {"formula": "Nb6C5", "space_group": "C2/m", "lattice_lengths_A": [5.478, 9.474, 5.469], "face": "(11-1)", "cells_in_the_ending": 1, "outer_planes_before_relaxing": "Nb₂, C₂ at 0.7 Å, Nb₂ at 1.3 Å, C₂ at 2.0 Å", "note": "The lattice lengths are the unstrained crystal's, and the bare levels the strained film's.", "bare_work_function_eV": 3.64}, "fit": "4 cells of Nb₆C₅(11-1) on 5 of Te(10-10), with [011] along [2-423], in 132.9 Å² and 222 atoms; the film is strained by +3.9% and −3.2% in the plane and +0.1% along its normal", "values": {"electron_barrier_eV": 0.24, "hole_barrier_eV": 0.17, "work_of_separation_J_per_m2": 2.39, "shortest_distance_across_A": 2.74, "interface_dipole_eV": -0.89}, "standard_errors": {}, "definitions": {"electron_barrier_eV": "The substrate's conduction edge less the Fermi level.", "hole_barrier_eV": "The Fermi level less the substrate's valence edge.", "work_of_separation_J_per_m2": "The energy to part the interface into two relaxed slabs, with the film still strained.", "shortest_distance_across_A": "The shortest distance between an atom of the substrate and one of the film.", "interface_dipole_eV": "How far joining raises the film's levels against the substrate's, from where a common vacuum level puts them."}, "search": ["the learned potential PET-MAD, with D3's dispersion, relaxed 32 placings of 2 pairs of endings, and has a work of separation of 2.57 J/m² for this one", "Te ends, before relaxing and in one cell of its face, in Te, Te at 1.0 Å, Te at 2.1 Å", "Nb₆C₅ ends, before relaxing and in one cell of its face, in Nb₂, C₂ at 0.7 Å, Nb₂ at 1.3 Å, C₂ at 2.0 Å"], "other_endings": ["in the same DFT with Nb₆C₅ ending in C, Nb₂ at 0.7 Å, C₂ at 1.4 Å, Nb₂ at 2.0 Å, which ranks 1.10 J/m² behind: electron barrier 0.39 eV, hole barrier 0.02 eV, dipole −0.30 eV and work of separation 1.31 J/m² (its joined cell's furthest atom, of Te, moved 2.26 Å; less sure, for a rearranged joined cell)"], "bonding": "shortest distance across 2.74 Å (Nb–Te, the film's atom first); contacts within 1.17 times their covalent radii and 0.7 Å of both atoms' shortest: Nb–Te 19.6 per nm² at 2.74–3.34 Å", "structure": {"cell_A": [[-8.933, 5.95, 0.0], [-4.467, -11.901, 0.0], [0.0, 0.0, 50.4]], "symbols": "Te Te Te Te Te Te Te Te Te Te Te Te Te Te Te Te Te Te Te Te Te Te Te Te Te Te Te Te Te Te Te Te Te Te Te Te Te Te Te Te Te Te Te Te Te Te Te Te Te Te Te Te Te Te Te Te Te Te Te Te Te Te Te Te Te Te Te Te Te Te Te Te Te Te Te Te Te Te Te Te Te Te Te Te Te Te Te Te Te Te C Nb Nb C C Nb Nb C C Nb Nb C Nb Nb C C Nb Nb C C Nb Nb C Nb Nb C C Nb Nb C C Nb Nb C Nb Nb C C Nb Nb C C Nb Nb C Nb Nb C C Nb Nb C C Nb Nb C Nb Nb C C Nb Nb C C Nb Nb C Nb Nb C C Nb Nb C C Nb Nb C Nb Nb C C Nb Nb C C Nb Nb C Nb Nb C C Nb Nb C C Nb Nb C Nb Nb C C Nb Nb C C Nb Nb C Nb Nb C C Nb Nb C C Nb Nb C Nb Nb C C Nb Nb C C Nb Nb", "substrate_atoms": 90, "positions_from_the_learned_potential_A": [[-6.18, -6.06, 7.69], [-7.86, -4.05, 8.6], [-6.12, -2.07, 9.72], [-8.36, -5.96, 11.61], [-5.65, -3.97, 12.62], [-8.34, -1.98, 13.65], [-6.11, -5.95, 15.47], [-7.88, -3.97, 16.49], [-6.11, -1.98, 17.52], [-8.34, -5.95, 19.33], [-5.65, -3.97, 20.36], [-8.34, -1.98, 21.39], [-6.11, -5.95, 23.2], [-7.88, -3.97, 24.23], [-6.17, -1.94, 25.25], [-7.76, -8.24, 27.66], [-6.86, -5.82, 28.94], [-7.68, -2.75, 29.97], [-6.18, -0.11, 7.69], [-7.86, 1.9, 8.6], [-6.12, 3.88, 9.72], [-8.36, -0.01, 11.61], [-5.65, 1.98, 12.62], [-8.34, 3.97, 13.65], [-6.11, 0.0, 15.47], [-7.88, 1.98, 16.49], [-6.11, 3.97, 17.52], [-8.34, 0.0, 19.33], [-5.65, 1.98, 20.36], [-8.34, 3.97, 21.39], [-6.11, 0.0, 23.2], [-7.88, 1.98, 24.23], [-6.18, 3.98, 25.21], [-9.48, 0.07, 28.66], [-6.88, 0.56, 29.5], [-1.67, -2.65, 29.87], [-10.65, -0.11, 7.69], [-3.4, -4.05, 8.6], [-1.65, -2.07, 9.72], [-3.89, -5.96, 11.61], [-10.12, 1.98, 12.62], [-3.87, -1.98, 13.65], [-10.57, 0.0, 15.47], [-3.42, -3.97, 16.49], [-1.64, -1.98, 17.52], [-3.87, -5.95, 19.33], [-10.12, 1.98, 20.36], [-3.87, -1.98, 21.39], [-10.57, 0.0, 23.2], [-3.42, -3.97, 24.23], [-1.71, -1.95, 25.23], [-5.0, -5.2, 26.94], [-3.36, -5.54, 29.95], [-4.32, -1.93, 29.04], [-1.72, -0.11, 7.69], [-3.4, 1.9, 8.6], [-6.12, -8.02, 9.72], [-3.89, -0.01, 11.61], [-5.65, -9.92, 12.62], [-8.34, -7.93, 13.65], [-1.64, 0.0, 15.47], [-3.42, 1.98, 16.49], [-6.11, -7.93, 17.52], [-3.87, 0.0, 19.33], [-5.65, -9.92, 20.36], [-8.34, -7.93, 21.39], [-1.64, -0.0, 23.2], [-3.42, 1.98, 24.23], [-5.92, -7.67, 25.55], [-4.25, 0.86, 26.6], [-1.89, 0.71, 29.35], [-5.41, 3.4, 29.97], [-10.65, -6.06, 7.69], [-12.33, -4.05, 8.6], [-10.58, -2.07, 9.72], [-12.83, -5.96, 11.61], [-10.12, -3.97, 12.62], [-3.87, -7.93, 13.65], [-10.57, -5.95, 15.47], [-12.35, -3.97, 16.49], [-10.57, -1.98, 17.52], [-12.81, -5.95, 19.33], [-10.12, -3.97, 20.36], [-3.87, -7.93, 21.39], [-10.57, -5.95, 23.2], [-12.35, -3.97, 24.23], [-10.64, -1.98, 25.23], [-12.56, -6.24, 28.88], [-10.09, -4.92, 29.06], [-4.38, -8.59, 29.91], [-0.93, -0.96, 42.71], [-11.39, -2.8, 42.01], [-12.63, -5.93, 41.98], [-7.34, 4.15, 41.51], [-10.73, -4.76, 41.56], [-9.86, -6.67, 41.03], [-8.9, -3.68, 40.67], [-4.62, -11.55, 40.15], [-3.52, -8.58, 40.16], [-11.68, -4.49, 39.47], [-8.43, 4.37, 39.41], [-9.71, -3.46, 38.79], [-0.96, 0.63, 38.1], [-4.41, -8.36, 38.06], [-12.57, -4.27, 37.44], [-9.22, 4.63, 37.42], [-10.59, -3.22, 36.86], [-11.81, -6.16, 36.64], [-6.47, 3.82, 36.1], [-9.83, -5.13, 36.08], [-1.23, -1.04, 35.46], [-4.68, -10.01, 35.42], [-12.68, -5.94, 34.74], [-7.25, 4.09, 34.07], [-10.72, -4.9, 34.05], [-9.95, -6.75, 33.35], [-8.86, -3.8, 33.35], [-4.6, -11.68, 32.86], [-3.58, -8.67, 32.61], [-11.75, -4.62, 32.04], [-8.36, 4.31, 32.01], [-9.91, -3.55, 31.53], [-11.1, -6.49, 31.39], [-3.16, -6.91, 42.71], [-9.16, 3.15, 42.01], [-10.39, 0.02, 41.98], [-9.57, -1.8, 41.51], [-8.5, 1.19, 41.56], [-7.62, -0.72, 41.03], [-6.66, 2.27, 40.67], [-2.39, -5.6, 40.15], [-1.29, -2.63, 40.16], [-9.44, 1.46, 39.47], [-10.66, -1.58, 39.41], [-7.48, 2.49, 38.79], [-3.19, -5.32, 38.1], [-2.18, -2.41, 38.06], [-10.33, 1.68, 37.44], [-11.46, -1.32, 37.42], [-8.35, 2.73, 36.86], [-9.57, -0.21, 36.64], [-8.71, -2.13, 36.1], [-7.59, 0.82, 36.09], [-3.45, -6.98, 35.45], [-2.44, -4.07, 35.4], [-10.44, 0.0, 34.73], [-9.5, -1.86, 34.07], [-8.5, 1.05, 34.06], [-7.71, -0.79, 33.36], [-6.63, 2.15, 33.36], [-2.39, -5.73, 32.77], [-1.31, -2.69, 32.61], [-9.47, 1.33, 32.02], [-10.57, -1.67, 31.98], [-7.65, 2.42, 31.56], [-8.78, -0.54, 31.42], [-8.74, -6.91, 42.71], [-5.81, -2.8, 42.01], [-7.04, -5.93, 41.98], [-6.22, -7.75, 41.51], [-5.15, -4.76, 41.56], [-4.27, -6.67, 41.03], [-3.31, -3.68, 40.67], [-7.97, -5.6, 40.15], [-6.87, -2.63, 40.16], [-6.09, -4.49, 39.47], [-7.31, -7.54, 39.41], [-4.13, -3.46, 38.79], [-8.77, -5.32, 38.1], [-7.76, -2.41, 38.06], [-6.98, -4.27, 37.44], [-8.11, -7.27, 37.42], [-5.0, -3.22, 36.86], [-6.22, -6.16, 36.64], [-5.35, -8.08, 36.1], [-4.24, -5.13, 36.09], [-9.05, -6.99, 35.47], [-8.04, -4.06, 35.42], [-7.1, -5.94, 34.74], [-6.14, -7.82, 34.09], [-5.13, -4.89, 34.06], [-4.37, -6.75, 33.37], [-3.26, -3.8, 33.33], [-7.96, -5.73, 32.87], [-6.91, -2.72, 32.64], [-6.11, -4.61, 32.05], [-7.27, -7.6, 32.01], [-4.3, -3.49, 31.51], [-5.49, -6.51, 31.47], [-6.51, -0.96, 42.71], [-8.04, -8.75, 42.01], [-4.81, 0.02, 41.98], [-3.99, -1.8, 41.51], [-2.91, 1.19, 41.56], [-2.04, -0.72, 41.03], [-5.55, -9.63, 40.67], [-5.74, 0.35, 40.15], [-9.11, -8.58, 40.16], [-3.86, 1.46, 39.47], [-5.08, -1.58, 39.41], [-6.36, -9.41, 38.79], [-6.54, 0.63, 38.1], [-5.53, 3.54, 38.06], [-4.75, 1.68, 37.44], [-5.88, -1.32, 37.42], [-7.24, -9.18, 36.86], [-3.99, -0.21, 36.64], [-3.12, -2.13, 36.1], [-2.01, 0.82, 36.09], [-6.82, -1.03, 35.46], [-5.8, 1.89, 35.42], [-4.86, 0.01, 34.74], [-3.9, -1.87, 34.07], [-2.91, 1.05, 34.06], [-2.13, -0.79, 33.34], [-5.51, -9.75, 33.36], [-5.71, 0.23, 32.85], [-9.15, -8.65, 32.62], [-3.91, 1.3, 32.02], [-5.05, -1.62, 32.08], [-6.54, -9.48, 31.54], [-3.24, -0.58, 31.42]], "relaxed_positions_A": [[-6.18, -6.06, 7.69], [-7.86, -4.05, 8.6], [-6.12, -2.07, 9.72], [-8.36, -5.96, 11.61], [-5.65, -3.97, 12.62], [-8.34, -1.98, 13.65], [-6.11, -5.95, 15.47], [-7.88, -3.97, 16.49], [-6.11, -1.98, 17.52], [-8.34, -5.95, 19.33], [-5.65, -3.97, 20.36], [-8.34, -1.98, 21.39], [-6.11, -5.95, 23.2], [-7.88, -3.97, 24.23], [-6.15, -1.9, 25.25], [-7.84, -8.1, 27.52], [-6.85, -5.81, 28.89], [-7.7, -2.75, 29.95], [-6.18, -0.11, 7.69], [-7.86, 1.9, 8.6], [-6.12, 3.88, 9.72], [-8.36, -0.01, 11.61], [-5.65, 1.98, 12.62], [-8.34, 3.97, 13.65], [-6.11, 0.0, 15.47], [-7.88, 1.98, 16.49], [-6.11, 3.97, 17.52], [-8.34, 0.0, 19.33], [-5.65, 1.98, 20.36], [-8.34, 3.97, 21.39], [-6.11, 0.0, 23.2], [-7.88, 1.98, 24.23], [-6.15, 3.97, 25.18], [-9.41, 0.16, 28.5], [-6.85, 0.53, 29.46], [-1.6, -2.55, 29.81], [-10.65, -0.11, 7.69], [-3.4, -4.05, 8.6], [-1.65, -2.07, 9.72], [-3.89, -5.96, 11.61], [-10.12, 1.98, 12.62], [-3.87, -1.98, 13.65], [-10.57, 0.0, 15.47], [-3.42, -3.97, 16.49], [-1.64, -1.98, 17.52], [-3.87, -5.95, 19.33], [-10.12, 1.98, 20.36], [-3.87, -1.98, 21.39], [-10.57, 0.0, 23.2], [-3.42, -3.97, 24.23], [-1.7, -1.94, 25.21], [-4.83, -5.33, 26.96], [-3.27, -5.54, 29.94], [-4.3, -1.94, 29.01], [-1.72, -0.11, 7.69], [-3.4, 1.9, 8.6], [-6.12, -8.02, 9.72], [-3.89, -0.01, 11.61], [-5.65, -9.92, 12.62], [-8.34, -7.93, 13.65], [-1.64, 0.0, 15.47], [-3.42, 1.98, 16.49], [-6.11, -7.93, 17.52], [-3.87, 0.0, 19.33], [-5.65, -9.92, 20.36], [-8.34, -7.93, 21.39], [-1.64, 0.0, 23.2], [-3.42, 1.98, 24.23], [-5.84, -7.64, 25.51], [-4.34, 0.77, 26.52], [-2.0, 0.83, 29.21], [-5.32, 3.4, 29.96], [-10.65, -6.06, 7.69], [-12.33, -4.05, 8.6], [-10.58, -2.07, 9.72], [-12.83, -5.96, 11.61], [-10.12, -3.97, 12.62], [-3.87, -7.93, 13.65], [-10.57, -5.95, 15.47], [-12.35, -3.97, 16.49], [-10.57, -1.98, 17.52], [-12.81, -5.95, 19.33], [-10.12, -3.97, 20.36], [-3.87, -7.93, 21.39], [-10.57, -5.95, 23.2], [-12.35, -3.97, 24.23], [-10.61, -1.97, 25.22], [-12.6, -6.19, 28.8], [-10.15, -4.85, 28.97], [-4.35, -8.6, 29.95], [-0.92, -0.99, 42.7], [-11.38, -2.83, 41.99], [-12.62, -5.96, 41.96], [-7.33, 4.12, 41.5], [-10.72, -4.79, 41.54], [-9.85, -6.69, 41.02], [-8.89, -3.71, 40.66], [-4.61, -11.58, 40.13], [-3.51, -8.61, 40.15], [-11.66, -4.52, 39.45], [-8.42, 4.34, 39.4], [-9.7, -3.48, 38.77], [-0.95, 0.6, 38.08], [-4.4, -8.39, 38.05], [-12.56, -4.29, 37.42], [-9.21, 4.6, 37.41], [-10.58, -3.25, 36.85], [-11.79, -6.19, 36.63], [-6.47, 3.81, 36.09], [-9.82, -5.15, 36.07], [-1.25, -1.06, 35.46], [-4.69, -10.02, 35.41], [-12.68, -5.96, 34.72], [-7.21, 4.1, 34.03], [-10.69, -4.9, 34.02], [-9.94, -6.75, 33.33], [-8.85, -3.8, 33.34], [-4.58, -11.68, 32.84], [-3.57, -8.68, 32.63], [-11.73, -4.62, 32.04], [-8.31, 4.32, 32.03], [-9.9, -3.52, 31.49], [-11.06, -6.48, 31.35], [-3.15, -6.94, 42.7], [-9.15, 3.12, 41.99], [-10.38, -0.01, 41.96], [-9.56, -1.83, 41.5], [-8.49, 1.16, 41.54], [-7.61, -0.74, 41.02], [-6.65, 2.24, 40.66], [-2.38, -5.63, 40.13], [-1.28, -2.66, 40.15], [-9.43, 1.43, 39.45], [-10.65, -1.61, 39.4], [-7.47, 2.47, 38.77], [-3.18, -5.35, 38.08], [-2.17, -2.44, 38.05], [-10.32, 1.66, 37.42], [-11.45, -1.35, 37.41], [-8.34, 2.7, 36.85], [-9.56, -0.24, 36.63], [-8.71, -2.15, 36.08], [-7.59, 0.8, 36.07], [-3.46, -7.0, 35.45], [-2.45, -4.08, 35.38], [-10.44, -0.0, 34.73], [-9.48, -1.85, 34.05], [-8.47, 1.04, 34.03], [-7.71, -0.8, 33.34], [-6.61, 2.15, 33.33], [-2.35, -5.71, 32.75], [-1.31, -2.69, 32.56], [-9.43, 1.33, 32.02], [-10.55, -1.66, 32.01], [-7.63, 2.41, 31.51], [-8.74, -0.55, 31.39], [-8.73, -6.94, 42.7], [-5.8, -2.83, 41.99], [-7.03, -5.96, 41.96], [-6.21, -7.78, 41.5], [-5.14, -4.79, 41.54], [-4.26, -6.69, 41.02], [-3.3, -3.71, 40.66], [-7.96, -5.63, 40.13], [-6.86, -2.66, 40.15], [-6.08, -4.52, 39.45], [-7.3, -7.56, 39.4], [-4.12, -3.48, 38.77], [-8.76, -5.35, 38.08], [-7.75, -2.44, 38.05], [-6.97, -4.29, 37.42], [-8.1, -7.3, 37.41], [-4.99, -3.25, 36.85], [-6.21, -6.19, 36.63], [-5.35, -8.1, 36.09], [-4.23, -5.15, 36.07], [-9.06, -7.01, 35.46], [-8.04, -4.07, 35.41], [-7.11, -5.95, 34.72], [-6.13, -7.82, 34.07], [-5.11, -4.91, 34.05], [-4.36, -6.76, 33.36], [-3.26, -3.8, 33.33], [-7.94, -5.72, 32.85], [-6.91, -2.72, 32.62], [-6.09, -4.6, 32.05], [-7.22, -7.58, 32.02], [-4.3, -3.53, 31.49], [-5.46, -6.5, 31.44], [-6.5, -0.99, 42.7], [-8.03, -8.78, 41.99], [-4.8, -0.01, 41.96], [-3.98, -1.83, 41.5], [-2.9, 1.16, 41.54], [-2.03, -0.74, 41.02], [-5.54, -9.66, 40.66], [-5.73, 0.32, 40.13], [-9.1, -8.61, 40.15], [-3.85, 1.43, 39.45], [-5.07, -1.61, 39.4], [-6.35, -9.43, 38.77], [-6.53, 0.6, 38.08], [-5.52, 3.51, 38.05], [-4.74, 1.66, 37.42], [-5.86, -1.35, 37.41], [-7.23, -9.2, 36.85], [-3.98, -0.24, 36.63], [-3.12, -2.15, 36.09], [-2.0, 0.8, 36.08], [-6.83, -1.06, 35.46], [-5.81, 1.87, 35.41], [-4.86, -0.01, 34.72], [-3.88, -1.86, 34.04], [-2.88, 1.05, 34.04], [-2.13, -0.8, 33.34], [-5.49, -9.76, 33.34], [-5.69, 0.22, 32.83], [-9.11, -8.65, 32.62], [-3.9, 1.3, 32.03], [-5.0, -1.63, 32.07], [-6.53, -9.47, 31.52], [-3.2, -0.57, 31.38]], "largest_force_eV_per_A": 0.022}, "notes_on_the_results": {"warnings": ["The joined cell has rearranged, moving an atom of Te in Te by 3.2 Å, and another search could end elsewhere."]}, "run_times": ["structure search with the learned potential PET-MAD and D3 (222 atoms): 464 s on 16 vCPUs (AMD EPYC).", "r²SCAN+rVV10 potentials and edges of a bulk crystal in our DFT code (3 atoms): 4 s on 16 vCPUs (AMD EPYC).", "HSE06 band edges of a bulk crystal in our DFT code (3 atoms): 7 s on 16 vCPUs (AMD EPYC).", "r²SCAN+rVV10 relaxation of a slab in our DFT code, 6 runs (90 to 222 atoms): 140 to 3,930 s each on 16 vCPUs (AMD EPYC, Intel Xeon).", "r²SCAN+rVV10 single point of a slab in our DFT code, 2 runs (222 atoms): 448 to 538 s each on 60 vCPUs (AMD EPYC).", "r²SCAN+rVV10 single point of a slab in our DFT code, 3 runs (90 to 132 atoms): 189 to 534 s each on 16 vCPUs (Intel Xeon)."]}